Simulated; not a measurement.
{"series": "A free film of rutile (P4₂/mnm) SnO2 with (101) faces, 6 layers of cations thick, at its crystal's own lattice, with n × (HF taken up) on each face of the cell", "what_changes": "the number n", "about": "These values are gathered from the members' own records, and the series may have further members that aren't given here. A pair of members is compared in the methods that have both. The methods disagree on it if two put it in opposite orders, each by more than any stated margin, and it's otherwise too close to tell if one is within that margin. Signs are counted likewise. A percentage is null where the mean size is within the margin. Agreement between methods doesn't show that they're right.", "quantities": [{"quantity": "the mean surface energy of its two faces, against free HF at 0 K, in J/m²", "methods_and_checks": ["Single points, in VASP unless another code is named, on r²SCAN+rVV10 structures that the learned potential PET-MAD searched, at 0 K with static nuclei. One-shot HSE06 is HSE06's energy and levels on r²SCAN+rVV10's orbitals, without self-consistency. It hasn't been checked against measurements. A search with twice the effort, from another seed, found a lower form, by over 0.02 J/m², in 3 of 34 films with an ending or moved ions that keep their phase. The largest gain was 0.09 J/m², or 8% of their mean surface energy. The records give the forms so found, but a film with no such start may have missed as much."], "members": [{"member": "n = 1", "r²SCAN+rVV10": 0.59, "r²SCAN": 0.445, "PBEsol": 0.372, "LDA": 0.385, "one-shot HSE06": 0.445}, {"member": "n = 3", "note": "Some of its molecules are on no cation, and its levels depend on how those are turned, so they aren't compared.", "r²SCAN+rVV10": -0.996, "r²SCAN": -1.026, "PBEsol": -0.984, "LDA": -1.351, "one-shot HSE06": -0.872}], "agreement": {"margin": 0.02, "all methods": {"on_each_member's_sign": {"agree": 2, "disagree": 0}, "on_each_pair's_order": {"agree": 1, "disagree": 0}}, "r²SCAN against r²SCAN+rVV10": {"on_each_member's_sign": {"agree": 2, "disagree": 0}, "on_each_pair's_order": {"agree": 1, "disagree": 0}, "mean_difference": -0.0875, "mean_absolute_difference_as_percent_of_the_mean_size": 11.0, "mean_absolute_difference_in_changes_between_members_as_percent_of_their_mean_size": 7.3}, "PBEsol against r²SCAN+rVV10": {"on_each_member's_sign": {"agree": 2, "disagree": 0}, "on_each_pair's_order": {"agree": 1, "disagree": 0}, "mean_difference": -0.103, "mean_absolute_difference_as_percent_of_the_mean_size": 14.5, "mean_absolute_difference_in_changes_between_members_as_percent_of_their_mean_size": 14.5}, "LDA against r²SCAN+rVV10": {"on_each_member's_sign": {"agree": 2, "disagree": 0}, "on_each_pair's_order": {"agree": 1, "disagree": 0}, "mean_difference": -0.28, "mean_absolute_difference_as_percent_of_the_mean_size": 35.3, "mean_absolute_difference_in_changes_between_members_as_percent_of_their_mean_size": 9.5}, "one-shot HSE06 against r²SCAN+rVV10": {"on_each_member's_sign": {"agree": 2, "disagree": 0}, "on_each_pair's_order": {"agree": 1, "disagree": 0}, "mean_difference": -0.0105, "mean_absolute_difference_as_percent_of_the_mean_size": 17.0, "mean_absolute_difference_in_changes_between_members_as_percent_of_their_mean_size": 17.0}}}, {"quantity": "the film's energy over the compound's usual crystal, against free HF at 0 K, in meV per cation", "methods_and_checks": ["Single points, in VASP unless another code is named, on r²SCAN+rVV10 structures that the learned potential PET-MAD searched, at 0 K with static nuclei. One-shot HSE06 is HSE06's energy and levels on r²SCAN+rVV10's orbitals, without self-consistency. It hasn't been checked against measurements. A search with twice the effort, from another seed, found a lower form, by over 0.02 J/m², in 3 of 34 films with an ending or moved ions that keep their phase. The largest gain was 0.09 J/m², or 8% of their mean surface energy. The records give the forms so found, but a film with no such start may have missed as much."], "members": [{"member": "n = 1", "r²SCAN+rVV10": 166.9, "r²SCAN": 125.8, "PBEsol": 105.2, "LDA": 108.9, "one-shot HSE06": 125.7}, {"member": "n = 3", "note": "Some of its molecules are on no cation, and its levels depend on how those are turned, so they aren't compared.", "r²SCAN+rVV10": -281.7, "r²SCAN": -290.2, "PBEsol": -278.4, "LDA": -382.0, "one-shot HSE06": -246.5}], "agreement": {"margin": 3.0, "all methods": {"on_each_member's_sign": {"agree": 2, "disagree": 0}, "on_each_pair's_order": {"agree": 1, "disagree": 0}}, "r²SCAN against r²SCAN+rVV10": {"on_each_member's_sign": {"agree": 2, "disagree": 0}, "on_each_pair's_order": {"agree": 1, "disagree": 0}, "mean_difference": -24.8, "mean_absolute_difference_as_percent_of_the_mean_size": 11.1, "mean_absolute_difference_in_changes_between_members_as_percent_of_their_mean_size": 7.3}, "PBEsol against r²SCAN+rVV10": {"on_each_member's_sign": {"agree": 2, "disagree": 0}, "on_each_pair's_order": {"agree": 1, "disagree": 0}, "mean_difference": -29.2, "mean_absolute_difference_as_percent_of_the_mean_size": 14.5, "mean_absolute_difference_in_changes_between_members_as_percent_of_their_mean_size": 14.5}, "LDA against r²SCAN+rVV10": {"on_each_member's_sign": {"agree": 2, "disagree": 0}, "on_each_pair's_order": {"agree": 1, "disagree": 0}, "mean_difference": -79.2, "mean_absolute_difference_as_percent_of_the_mean_size": 35.3, "mean_absolute_difference_in_changes_between_members_as_percent_of_their_mean_size": 9.4}, "one-shot HSE06 against r²SCAN+rVV10": {"on_each_member's_sign": {"agree": 2, "disagree": 0}, "on_each_pair's_order": {"agree": 1, "disagree": 0}, "mean_difference": -3.0, "mean_absolute_difference_as_percent_of_the_mean_size": 17.0, "mean_absolute_difference_in_changes_between_members_as_percent_of_their_mean_size": 17.0}}}, {"quantity": "the energy of the change from the bare film, against free HF at 0 K, in eV for each (HF taken up)", "methods_and_checks": ["Single points, in VASP unless another code is named, on r²SCAN+rVV10 structures that the learned potential PET-MAD searched, at 0 K with static nuclei. One-shot HSE06 is HSE06's energy and levels on r²SCAN+rVV10's orbitals, without self-consistency. It hasn't been checked against measurements. A search with twice the effort, from another seed, found a lower form, by over 0.02 J/m², in 3 of 34 films with an ending or moved ions that keep their phase. The largest gain was 0.09 J/m², or 8% of their mean surface energy. The records give the forms so found, but a film with no such start may have missed as much."], "members": [{"member": "n = 1", "r²SCAN+rVV10": -2.277, "r²SCAN": -2.169, "PBEsol": -2.01, "LDA": -2.402, "one-shot HSE06": -2.029}, {"member": "n = 3", "note": "Some of its molecules are on no cation, and its levels depend on how those are turned, so they aren't compared.", "r²SCAN+rVV10": -1.656, "r²SCAN": -1.555, "PBEsol": -1.437, "LDA": -1.782, "one-shot HSE06": -1.421}], "agreement": {"margin": 0.03, "all methods": {"on_each_member's_sign": {"agree": 2, "disagree": 0}, "on_each_pair's_order": {"agree": 1, "disagree": 0}}, "r²SCAN against r²SCAN+rVV10": {"on_each_member's_sign": {"agree": 2, "disagree": 0}, "on_each_pair's_order": {"agree": 1, "disagree": 0}, "mean_difference": 0.105, "mean_absolute_difference_as_percent_of_the_mean_size": 5.3, "mean_absolute_difference_in_changes_between_members_as_percent_of_their_mean_size": 1.1}, "PBEsol against r²SCAN+rVV10": {"on_each_member's_sign": {"agree": 2, "disagree": 0}, "on_each_pair's_order": {"agree": 1, "disagree": 0}, "mean_difference": 0.243, "mean_absolute_difference_as_percent_of_the_mean_size": 12.4, "mean_absolute_difference_in_changes_between_members_as_percent_of_their_mean_size": 7.7}, "LDA against r²SCAN+rVV10": {"on_each_member's_sign": {"agree": 2, "disagree": 0}, "on_each_pair's_order": {"agree": 1, "disagree": 0}, "mean_difference": -0.126, "mean_absolute_difference_as_percent_of_the_mean_size": 6.4, "mean_absolute_difference_in_changes_between_members_as_percent_of_their_mean_size": 0.2}, "one-shot HSE06 against r²SCAN+rVV10": {"on_each_member's_sign": {"agree": 2, "disagree": 0}, "on_each_pair's_order": {"agree": 1, "disagree": 0}, "mean_difference": 0.242, "mean_absolute_difference_as_percent_of_the_mean_size": 12.3, "mean_absolute_difference_in_changes_between_members_as_percent_of_their_mean_size": 2.1}}}, {"quantity": "the mean surface stress, in N/m", "methods_and_checks": ["Single points, in VASP unless another code is named, on r²SCAN+rVV10 structures that the learned potential PET-MAD searched, at 0 K with static nuclei. One-shot HSE06 is HSE06's energy and levels on r²SCAN+rVV10's orbitals, without self-consistency. It hasn't been checked against measurements. A search with twice the effort, from another seed, found a lower form, by over 0.02 J/m², in 3 of 34 films with an ending or moved ions that keep their phase. The largest gain was 0.09 J/m², or 8% of their mean surface energy. The records give the forms so found, but a film with no such start may have missed as much."], "members": [{"member": "n = 1", "r²SCAN+rVV10": 1.43}, {"member": "n = 3", "note": "Some of its molecules are on no cation, and its levels depend on how those are turned, so they aren't compared.", "r²SCAN+rVV10": -0.73}]}]}